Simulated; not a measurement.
{"material": "P4₁2₁2 TeO₂(110) on Pnma YF₃(101)", "family": "junctions of semiconductors and insulators", "design": {"substrate": "YF3", "film": "TeO2", "fit": 1}, "method": "One abrupt interface between two stoichiometric slabs in vacuum, at 0 K, with the film strained to the substrate. Indices are on the axes of each space group's standard setting. Each crystal was relaxed beforehand in r²SCAN+rVV10 in VASP. The learned potential PET-MAD ranked its faces and endings, and with D3 chose the arrangement, and but for magnetic metals and some other magnets set the film's thinning and inner displacements and each slab's far face, which DFT holds as they are. r²SCAN+rVV10 in our DFT code (PAW, 480 eV, dipole correction) relaxed up to 6 Å on each side of the interface, and the same atoms of each slab alone, for up to three pairs of endings. The values are those of the pair with the highest work of separation less the cost of its two cuts, which is the potential's less what the bare slabs gain in DFT. Band edges are those of the unstrained bulk crystals in HSE06, plus any spin–orbit shift from r²SCAN in VASP, lined up by the atoms' potentials in each slab's middle, and followed to the interface along any field there.", "check_against_measurements": {"summary": "The valence offsets were compared with published measurements on 103 pairs, whatever face was measured, and the conduction offsets on 40, many of them derived from measured gaps. They were 0.91 and 0.93 eV off (root mean square). Half of the valence offsets were within 0.38 eV, but 19 missed by over 1 eV, and the worst by 3.9 eV. Sorted afterwards, those with a face that is said to be made neutral by a partly filled plane, or with a warning of a field, did no better than predicting no change, and those with a gap of over 6 eV were about 1.2 eV off. The work and the dipole are unchecked. About a fifth of the library was added after this comparison: most of its magnets, ordered alloys and semimetals, every crystal of over 24 atoms, and those with Pr, Nd or a noble gas.", "properties": {"valence offset": {"bar": "missed, with a mean error in a change of 0.92 eV, against a bar of 0.35 and 1.76 for predicting no change", "least_change_taken_as_resolved": "0.95 eV"}, "conduction offset": {"bar": "missed, with a mean error in a change of 0.70 eV, against a bar of 0.35 and 1.42 for predicting no change", "least_change_taken_as_resolved": "0.95 eV"}}}, "warnings": ["Nothing tests how far the two crystals would react in time, or whether this interface could be grown. Other faces, endings or oxygen contents can give very different values."], "caution": "Some of these results are doubtful; see the notes after them.", "substrate": {"formula": "YF3", "space_group": "Pnma", "lattice_lengths_A": [6.37, 6.835, 4.34], "face": "(101)", "cells_in_the_ending": 1, "outer_planes_before_relaxing": "F, F at 0.6 Å, F₂ at 1.0 Å, Y at 1.3 Å (the cut goes through a plane of F₂, and leaves it partly filled, with F)", "on_the_relaxed_bare_face": "each element's outermost atom lies at a depth of 0.0 Å for F and 1.3 Å for Y", "hse06_gap_eV": 10.31, "r2scan_rvv10_gap_without_spin_orbit_coupling_eV": 8.72, "spin_orbit_coupling_included": true, "bare_ionisation_energy_eV": 10.91, "bare_electron_affinity_eV": 0.59}, "film": {"formula": "TeO2", "space_group": "P4_12_12", "lattice_lengths_A": [4.776, 4.776, 7.6], "face": "(110)", "cells_in_the_ending": 1, "outer_planes_before_relaxing": "O, Te₂ at 0.5 Å, O at 0.8 Å, O₂ at 1.7 Å (the cut goes through a plane of TeO₂, and leaves it partly filled, with O)", "on_the_relaxed_bare_face": "each element's outermost atom lies at a depth of 0.0 Å for O and 0.8 Å for Te", "note": "The lattice lengths are the unstrained crystal's, and the bare levels the strained film's.", "hse06_gap_eV": 4.13, "r2scan_rvv10_gap_without_spin_orbit_coupling_eV": 3.46, "spin_orbit_coupling_included": true, "bare_ionisation_energy_eV": 6.57, "bare_electron_affinity_eV": 2.44}, "fit": "1 cell of TeO₂(110) on 1 of YF₃(101), with [1-10] along [010], in 52.7 Å² and 168 atoms; the film is strained by +1.4% and +1.2% in the plane and +0.0% along its normal", "values": {"valence_offset_eV": 3.84, "conduction_offset_eV": -2.35, "work_of_separation_J_per_m2": 0.5, "shortest_distance_across_A": 2.28, "interface_dipole_eV": -0.5, "alignment": "straddling (type I), with the lower conduction edge in TeO₂ and the higher valence edge in TeO₂"}, "standard_errors": {}, "definitions": {"valence_offset_eV": "The film's valence edge less the substrate's.", "conduction_offset_eV": "The film's conduction edge less the substrate's.", "work_of_separation_J_per_m2": "The energy to part the interface into two relaxed slabs, with the film still strained.", "shortest_distance_across_A": "The shortest distance between an atom of the substrate and one of the film.", "interface_dipole_eV": "How far joining raises the film's levels against the substrate's, from where a common vacuum level puts them."}, "search": ["the learned potential PET-MAD, with D3's dispersion, relaxed 32 placings of 2 pairs of endings, and has a work of separation of 0.52 J/m² for this one", "YF₃ ends, before relaxing and in one cell of its face, in F, F at 0.6 Å, F₂ at 1.0 Å, Y at 1.3 Å (the cut goes through a plane of F₂, and leaves it partly filled, with F)", "TeO₂ ends, before relaxing and in one cell of its face, in O, Te₂ at 0.5 Å, O at 0.8 Å, O₂ at 1.7 Å (the cut goes through a plane of TeO₂, and leaves it partly filled, with O)", "TeO₂ is chiral, and the search may have laid it in either hand"], "other_endings": ["in the same DFT with TeO₂ ending in Te₂, O₂ at 0.4 Å, O₂ at 1.3 Å, O₂ at 2.0 Å (the cut goes through a plane of Te₄, and leaves it partly filled, with Te₂), which ranks 0.06 J/m² behind: valence offset +3.61 eV, conduction offset −2.58 eV, dipole −1.12 eV and work of separation 0.38 J/m², with a bare ionisation energy of 6.18 eV for TeO₂ and O–Y nearest across (its joined cell's furthest atom, of O, moved 2.82 Å; less sure, for a rearranged joined cell)"], "bonding": "shortest distance across 2.28 Å (O–Y, the film's atom first); contacts within 1.17 times their covalent radii and 0.7 Å of both atoms' shortest: O–Y 1.9 per nm² at 2.28 Å", "structure": {"cell_A": [[6.835, 0.0, 0.0], [0.0, 7.708, 0.0], [0.0, 0.0, 57.6]], "symbols": "F F F F Y Y F F F F Y Y F F F F F F F F Y Y F F F F Y Y F F F F F F F F Y Y F F F F Y Y F F F F F F F F Y Y F F F F Y Y F F F F F F F F Y Y F F F F Y Y F F F F F F F F Y Y F F F F Y Y F F F F O Te Te O O O O O O O Te Te Te Te O O O O O O O O Te Te Te Te O O O O O O O O Te Te Te Te O O O O O O O O Te Te Te Te O O O O O O O O Te Te Te Te O O O O O O O Te Te O", "substrate_atoms": 96, "positions_from_the_learned_potential_A": [[1.71, 5.77, 6.63], [1.71, 2.04, 7.17], [3.79, 0.32, 7.39], [6.47, 0.32, 7.39], [1.71, 4.05, 7.97], [1.71, 7.63, 8.06], [3.89, 3.42, 8.19], [6.36, 3.42, 8.18], [3.09, 5.75, 8.75], [0.33, 5.75, 8.75], [5.13, 1.41, 8.74], [5.13, 4.99, 9.36], [2.98, 1.25, 9.58], [0.44, 1.25, 9.58], [5.13, 7.21, 9.97], [1.71, 3.67, 10.16], [5.13, 2.98, 10.53], [1.71, 7.03, 10.86], [3.86, 5.31, 11.19], [6.39, 5.31, 11.19], [1.71, 1.48, 11.45], [1.71, 5.08, 11.97], [3.86, 0.91, 12.0], [6.39, 0.91, 12.0], [2.99, 3.23, 12.37], [0.43, 3.23, 12.37], [5.13, 6.76, 12.44], [5.13, 2.6, 12.89], [2.99, 6.51, 13.21], [0.43, 6.51, 13.21], [5.13, 4.8, 13.61], [1.71, 1.16, 13.76], [5.13, 0.53, 14.22], [1.71, 4.6, 14.37], [3.85, 2.89, 14.76], [6.4, 2.89, 14.76], [1.71, 6.79, 15.09], [1.71, 2.63, 15.54], [3.85, 6.17, 15.61], [6.4, 6.17, 15.61], [2.99, 0.78, 15.96], [0.43, 0.78, 15.96], [5.13, 4.32, 16.03], [5.13, 0.16, 16.48], [2.99, 4.06, 16.8], [0.43, 4.06, 16.8], [5.13, 2.35, 17.19], [1.71, 6.43, 17.34], [5.13, 5.79, 17.8], [1.71, 2.16, 17.96], [3.85, 0.45, 18.35], [6.4, 0.45, 18.35], [1.71, 4.35, 18.67], [1.71, 0.19, 19.12], [3.85, 3.72, 19.19], [6.4, 3.72, 19.19], [2.99, 6.05, 19.54], [0.43, 6.05, 19.54], [5.13, 1.88, 19.61], [5.13, 5.42, 20.06], [2.99, 1.62, 20.39], [0.43, 1.62, 20.39], [5.13, 7.62, 20.78], [1.71, 3.98, 20.93], [5.13, 3.35, 21.39], [1.71, 7.42, 21.54], [3.85, 5.71, 21.94], [6.4, 5.71, 21.94], [1.71, 1.91, 22.26], [1.71, 5.45, 22.68], [3.85, 1.3, 22.83], [6.41, 1.29, 22.82], [2.97, 3.61, 23.13], [0.45, 3.61, 23.12], [5.12, 7.14, 23.21], [5.13, 3.02, 23.65], [2.97, 6.89, 23.96], [0.43, 6.88, 23.97], [5.14, 5.2, 24.4], [1.71, 1.51, 24.62], [5.14, 0.79, 25.07], [1.7, 5.01, 25.2], [3.84, 3.24, 25.49], [6.45, 3.24, 25.48], [1.7, 7.24, 25.79], [1.72, 3.06, 26.35], [3.71, 6.48, 26.42], [6.52, 6.5, 26.5], [2.95, 1.12, 27.0], [0.48, 1.11, 27.02], [5.16, 4.62, 26.85], [5.1, 0.42, 27.37], [3.1, 4.12, 27.7], [0.42, 4.19, 27.71], [5.22, 2.6, 27.71], [4.96, 6.15, 28.5], [1.48, 5.7, 50.97], [6.8, 6.4, 50.31], [2.55, 0.97, 50.21], [0.65, 0.52, 49.98], [3.42, 7.48, 49.09], [2.48, 2.5, 49.17], [6.0, 3.32, 48.36], [0.07, 6.16, 48.4], [4.36, 5.38, 47.54], [1.62, 4.38, 47.31], [6.36, 4.67, 47.19], [3.19, 6.76, 47.04], [2.79, 2.93, 47.09], [6.4, 1.0, 46.87], [1.62, 1.5, 46.67], [4.35, 0.48, 46.57], [0.04, 7.3, 45.68], [5.99, 2.43, 45.69], [2.68, 3.35, 44.99], [3.43, 6.23, 45.02], [0.98, 5.27, 44.02], [5.1, 4.35, 44.04], [3.05, 4.81, 43.83], [6.66, 6.74, 43.65], [6.26, 2.89, 43.66], [3.04, 0.95, 43.47], [5.11, 1.43, 43.28], [0.98, 0.49, 43.26], [3.44, 7.21, 42.32], [2.66, 2.42, 42.33], [6.07, 3.35, 41.6], [0.02, 6.28, 41.59], [4.4, 5.27, 40.64], [1.69, 4.35, 40.66], [6.46, 4.81, 40.45], [3.25, 6.74, 40.27], [2.84, 2.89, 40.28], [6.46, 0.95, 40.1], [1.69, 1.43, 39.9], [4.4, 0.49, 39.88], [0.02, 7.21, 38.94], [6.07, 2.42, 38.96], [2.65, 3.35, 38.22], [3.43, 6.28, 38.21], [0.98, 5.27, 37.26], [5.1, 4.35, 37.29], [3.05, 4.81, 37.08], [6.66, 6.74, 36.89], [6.26, 2.89, 36.9], [3.04, 0.95, 36.72], [5.11, 1.43, 36.52], [0.98, 0.49, 36.5], [3.41, 7.2, 35.59], [2.66, 2.36, 35.51], [6.1, 3.39, 34.87], [0.14, 6.25, 34.87], [4.49, 5.33, 34.11], [1.72, 4.3, 33.9], [6.49, 4.84, 33.68], [3.31, 6.71, 33.52], [2.86, 2.85, 33.45], [6.56, 0.74, 33.34], [1.74, 1.42, 33.02], [4.48, 0.45, 33.24], [0.11, 7.04, 32.25], [6.06, 2.19, 32.05], [2.54, 3.45, 31.39], [3.83, 6.06, 31.59], [5.1, 3.94, 30.18], [3.34, 4.78, 30.33], [6.22, 2.35, 30.15], [5.22, 0.9, 29.63]], "relaxed_positions_A": [[1.71, 5.77, 6.63], [1.71, 2.04, 7.17], [3.79, 0.32, 7.39], [6.47, 0.32, 7.39], [1.71, 4.05, 7.97], [1.71, 7.63, 8.06], [3.89, 3.42, 8.19], [6.36, 3.42, 8.18], [3.09, 5.75, 8.75], [0.33, 5.75, 8.75], [5.13, 1.41, 8.74], [5.13, 4.99, 9.36], [2.98, 1.25, 9.58], [0.44, 1.25, 9.58], [5.13, 7.21, 9.97], [1.71, 3.67, 10.16], [5.13, 2.98, 10.53], [1.71, 7.03, 10.86], [3.86, 5.31, 11.19], [6.39, 5.31, 11.19], [1.71, 1.48, 11.45], [1.71, 5.08, 11.97], [3.86, 0.91, 12.0], [6.39, 0.91, 12.0], [2.99, 3.23, 12.37], [0.43, 3.23, 12.37], [5.13, 6.76, 12.44], [5.13, 2.6, 12.89], [2.99, 6.51, 13.21], [0.43, 6.51, 13.21], [5.13, 4.8, 13.61], [1.71, 1.16, 13.76], [5.13, 0.53, 14.22], [1.71, 4.6, 14.37], [3.85, 2.89, 14.76], [6.4, 2.89, 14.76], [1.71, 6.79, 15.09], [1.71, 2.63, 15.54], [3.85, 6.17, 15.61], [6.4, 6.17, 15.61], [2.99, 0.78, 15.96], [0.43, 0.78, 15.96], [5.13, 4.32, 16.03], [5.13, 0.16, 16.48], [2.99, 4.06, 16.8], [0.43, 4.06, 16.8], [5.13, 2.35, 17.19], [1.71, 6.43, 17.34], [5.13, 5.79, 17.8], [1.71, 2.16, 17.96], [3.85, 0.45, 18.35], [6.4, 0.45, 18.35], [1.71, 4.35, 18.67], [1.71, 0.19, 19.12], [3.85, 3.72, 19.19], [6.4, 3.72, 19.19], [2.99, 6.05, 19.54], [0.43, 6.05, 19.54], [5.13, 1.88, 19.61], [5.13, 5.42, 20.06], [2.99, 1.62, 20.39], [0.43, 1.62, 20.39], [5.13, 7.62, 20.78], [1.71, 3.98, 20.93], [5.13, 3.35, 21.39], [1.71, 7.42, 21.54], [3.85, 5.71, 21.94], [6.4, 5.71, 21.94], [1.71, 1.91, 22.26], [1.71, 5.45, 22.7], [3.85, 1.29, 22.81], [6.41, 1.28, 22.81], [2.97, 3.6, 23.11], [0.44, 3.6, 23.1], [5.12, 7.14, 23.22], [5.13, 2.99, 23.66], [2.97, 6.9, 23.95], [0.43, 6.88, 23.97], [5.13, 5.19, 24.38], [1.71, 1.51, 24.6], [5.14, 0.79, 25.05], [1.7, 5.01, 25.17], [3.82, 3.24, 25.46], [6.46, 3.25, 25.45], [1.7, 7.24, 25.78], [1.71, 3.06, 26.34], [3.71, 6.49, 26.39], [6.53, 6.49, 26.48], [2.95, 1.11, 26.98], [0.48, 1.11, 26.99], [5.15, 4.62, 26.84], [5.11, 0.42, 27.38], [3.08, 4.15, 27.65], [0.39, 4.18, 27.69], [5.17, 2.59, 27.64], [4.98, 6.15, 28.47], [1.48, 5.67, 50.98], [6.8, 6.37, 50.32], [2.55, 0.94, 50.22], [0.65, 0.5, 49.99], [3.42, 7.46, 49.1], [2.48, 2.48, 49.17], [6.0, 3.3, 48.37], [0.07, 6.14, 48.41], [4.36, 5.36, 47.55], [1.62, 4.35, 47.32], [6.36, 4.65, 47.2], [3.19, 6.74, 47.04], [2.8, 2.91, 47.09], [6.4, 0.97, 46.88], [1.62, 1.48, 46.67], [4.35, 0.46, 46.57], [0.04, 7.27, 45.69], [5.99, 2.4, 45.7], [2.68, 3.33, 45.0], [3.43, 6.21, 45.03], [0.98, 5.25, 44.03], [5.1, 4.33, 44.05], [3.05, 4.78, 43.84], [6.66, 6.71, 43.65], [6.26, 2.86, 43.66], [3.04, 0.93, 43.48], [5.11, 1.4, 43.28], [0.98, 0.47, 43.26], [3.44, 7.18, 42.33], [2.66, 2.39, 42.34], [6.07, 3.33, 41.61], [0.02, 6.25, 41.59], [4.4, 5.25, 40.65], [1.69, 4.33, 40.67], [6.46, 4.78, 40.46], [3.25, 6.71, 40.28], [2.84, 2.86, 40.29], [6.46, 0.93, 40.1], [1.69, 1.4, 39.9], [4.4, 0.47, 39.89], [0.02, 7.18, 38.95], [6.07, 2.39, 38.96], [2.65, 3.33, 38.23], [3.43, 6.25, 38.22], [0.98, 5.25, 37.27], [5.1, 4.33, 37.29], [3.05, 4.78, 37.08], [6.66, 6.71, 36.9], [6.26, 2.86, 36.91], [3.04, 0.93, 36.73], [5.11, 1.4, 36.53], [0.98, 0.47, 36.51], [3.4, 7.19, 35.58], [2.66, 2.33, 35.5], [6.1, 3.36, 34.86], [0.15, 6.21, 34.86], [4.49, 5.3, 34.12], [1.72, 4.27, 33.9], [6.49, 4.8, 33.7], [3.32, 6.67, 33.54], [2.87, 2.82, 33.49], [6.56, 0.72, 33.36], [1.73, 1.41, 33.03], [4.48, 0.4, 33.24], [0.12, 7.07, 32.23], [6.05, 2.18, 32.07], [2.54, 3.43, 31.39], [3.85, 6.01, 31.6], [5.1, 3.89, 30.15], [3.35, 4.75, 30.35], [6.27, 2.36, 30.19], [5.31, 0.92, 29.59]], "largest_force_eV_per_A": 0.172}, "notes_on_the_results": {"warnings": ["YF₃'s bare levels, and so the dipole, are those of its partly filled plane, and may be far from a real surface's. So may the line-up, where the crystals hardly bond.", "TeO₂'s bare levels, and so the dipole, are those of its partly filled plane, and may be far from a real surface's. So may the line-up, where the crystals hardly bond."]}, "run_times": ["structure search with the learned potential PET-MAD and D3 (168 atoms): 685 s on 16 vCPUs (AMD EPYC).", "r²SCAN+rVV10 potentials and edges of a bulk crystal in our DFT code, 2 runs (12 to 16 atoms): 5 s each on 16 vCPUs (AMD EPYC).", "HSE06 band edges of a bulk crystal in our DFT code, 2 runs (12 to 16 atoms): 9 to 10 s each on 16 vCPUs (AMD EPYC, Intel Xeon).", "r²SCAN+rVV10 relaxation of a slab in our DFT code, 5 runs (72 to 168 atoms): 42 to 336 s each on 16 vCPUs (AMD EPYC, Intel Xeon).", "r²SCAN+rVV10 single point of a slab in our DFT code, 5 runs (72 to 168 atoms): 55 to 352 s each on 16 vCPUs (AMD EPYC, Intel Xeon)."]}